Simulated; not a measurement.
{"material": "amorphous Si₃₆Sc₂₇Y₂₀Al₁₇ oxide", "family": "silicate, aluminate and oxynitride glasses", "design": {"Al": 17, "Mg": 0, "Sr": 0, "La": 0, "Y": 20, "Sc": 27, "Ta": 0, "Ti": 0, "nitrogen": 0}, "nominal_atomic_percent": {"Si": 13.43, "Sc": 10.07, "Y": 7.46, "Al": 6.34, "O": 62.69}, "method": "One small cell of this glass, which a learned potential quenched from the melt. r²SCAN in the DFT code relaxed the atoms without spin, in a cell whose volume the potential had set, and HSE06 was run on the result. A gap lies between a cell's highest filled and lowest empty levels at Γ, so tail and defect states count. The formation energy is from the elements' crystals and O₂ and N₂ molecules, with no correction. The quench is many orders of magnitude faster than any real melt's, and the glass has no hydrogen or pores, so a deposited film may be denser or lighter. This composition may crystallise or unmix when it is really melted.", "check_against_measurements": "None of these values has been checked against measurements.", "atoms_in_the_cell": {"Al": 5, "O": 52, "Sc": 9, "Si": 11, "Y": 6}, "shows_crystalline_order": false, "formation_energy_ev_per_atom": -3.351, "r2scan_gap_ev": 4.539, "hse06_gap_ev": 5.811, "relaxation": {"converged": true, "steps": 8, "energy_change_ev": -0.101, "largest_force_left_ev_per_angstrom": 0.026}, "structure_from_the_learned_potential": {"cubic_cell_side_angstrom": 10.236, "positions_angstrom": {"Al": [[1.09, 0.982, 2.874], [0.28, 2.321, 8.404], [5.182, 4.238, 8.904], [9.421, 6.463, 4.565], [10.067, 6.427, 0.048]], "O": [[0.54, 5.764, 3.705], [4.79, 7.33, 5.989], [1.203, 9.052, 0.011], [3.077, 7.149, 8.06], [1.898, 9.433, 3.052], [3.392, 3.988, 3.168], [9.474, 7.514, 1.391], [5.009, 1.854, 3.771], [9.812, 3.422, 5.307], [1.453, 6.265, 0.981], [7.184, 0.203, 4.585], [6.821, 0.697, 8.806], [6.929, 0.805, 2.186], [9.136, 3.36, 8.553], [7.486, 2.804, 3.895], [5.557, 7.867, 8.484], [0.584, 2.795, 2.892], [4.638, 9.195, 2.696], [8.16, 5.511, 3.631], [10.083, 0.224, 1.841], [1.87, 3.077, 8.253], [3.051, 7.194, 3.522], [7.874, 2.778, 0.651], [8.818, 7.132, 8.892], [9.161, 4.918, 0.473], [2.715, 1.57, 2.195], [4.757, 5.302, 7.579], [0.048, 0.768, 4.435], [9.082, 5.974, 6.271], [0.003, 1.292, 6.932], [3.677, 9.475, 5.031], [4.789, 2.656, 1.223], [9.578, 8.14, 4.06], [6.971, 2.656, 6.824], [2.855, 0.255, 8.351], [4.996, 2.472, 8.564], [5.305, 0.625, 6.628], [6.819, 4.545, 9.327], [4.473, 0.025, 0.252], [0.611, 5.919, 8.497], [6.854, 7.747, 4.035], [1.926, 2.26, 5.288], [7.486, 8.943, 6.871], [3.668, 4.512, 9.79], [2.596, 5.022, 5.816], [3.958, 7.741, 0.637], [6.172, 5.236, 5.101], [6.519, 8.685, 0.79], [8.802, 9.764, 10.034], [0.639, 1.353, 9.837], [0.168, 8.106, 6.913], [5.405, 5.878, 2.789]], "Sc": [[1.545, 4.112, 4.274], [4.133, 5.764, 4.789], [2.418, 5.046, 7.931], [2.918, 8.754, 9.328], [5.956, 9.054, 5.585], [6.303, 1.443, 0.419], [0.899, 7.531, 2.511], [7.386, 8.751, 8.92], [7.761, 3.973, 5.649]], "Si": [[0.316, 1.991, 5.476], [3.982, 2.509, 2.642], [4.957, 8.94, 1.11], [6.63, 6.16, 3.797], [3.315, 8.833, 3.596], [0.046, 10.177, 0.224], [6.116, 1.584, 7.646], [9.769, 6.795, 7.581], [8.237, 3.929, 9.758], [6.631, 1.432, 3.666], [4.637, 6.948, 7.565]], "Y": [[3.19, 0.832, 6.387], [3.044, 1.889, 9.904], [3.547, 5.706, 1.403], [9.243, 9.528, 5.804], [8.171, 9.041, 2.278], [8.972, 3.681, 2.423]]}}, "structure_relaxed_by_dft": {"cubic_cell_side_angstrom": 10.236, "positions_angstrom": {"Al": [[1.092, 0.966, 2.875], [0.259, 2.332, 8.415], [5.173, 4.248, 8.887], [9.422, 6.443, 4.59], [10.064, 6.445, 0.058]], "O": [[0.515, 5.72, 3.696], [4.782, 7.334, 6.011], [1.204, 9.062, 0.002], [3.072, 7.165, 8.079], [1.891, 9.404, 3.065], [3.391, 3.965, 3.152], [9.464, 7.511, 1.413], [5.021, 1.849, 3.761], [9.809, 3.421, 5.297], [1.448, 6.273, 1.0], [7.181, 0.186, 4.573], [6.829, 0.724, 8.803], [6.938, 0.81, 2.184], [9.116, 3.367, 8.564], [7.506, 2.79, 3.896], [5.571, 7.855, 8.489], [0.609, 2.792, 2.857], [4.631, 9.176, 2.67], [8.157, 5.5, 3.673], [10.078, 0.209, 1.842], [1.841, 3.11, 8.268], [3.067, 7.174, 3.527], [7.874, 2.798, 0.663], [8.814, 7.139, 8.895], [9.149, 4.936, 0.464], [2.733, 1.537, 2.207], [4.711, 5.309, 7.568], [0.092, 0.772, 4.453], [9.078, 5.98, 6.291], [10.231, 1.307, 6.942], [3.705, 9.462, 5.015], [4.802, 2.626, 1.208], [9.569, 8.121, 4.078], [6.963, 2.653, 6.795], [2.85, 0.283, 8.322], [4.987, 2.484, 8.534], [5.326, 0.597, 6.632], [6.807, 4.558, 9.309], [4.445, 0.025, 0.223], [0.613, 5.92, 8.501], [6.834, 7.72, 4.057], [1.92, 2.302, 5.314], [7.504, 8.925, 6.872], [3.664, 4.52, 9.791], [2.579, 5.034, 5.815], [3.957, 7.754, 0.598], [6.149, 5.209, 5.104], [6.511, 8.724, 0.789], [8.814, 9.766, 10.003], [0.636, 1.362, 9.848], [0.177, 8.113, 6.933], [5.439, 5.862, 2.753]], "Sc": [[1.561, 4.093, 4.233], [4.119, 5.788, 4.849], [2.406, 5.056, 7.929], [2.912, 8.788, 9.312], [5.988, 9.034, 5.59], [6.332, 1.44, 0.424], [0.886, 7.513, 2.537], [7.383, 8.747, 8.923], [7.76, 3.969, 5.646]], "Si": [[0.321, 2.001, 5.497], [3.993, 2.49, 2.623], [4.937, 8.955, 1.082], [6.62, 6.13, 3.805], [3.319, 8.82, 3.586], [0.046, 10.18, 0.23], [6.11, 1.585, 7.642], [9.77, 6.799, 7.595], [8.223, 3.943, 9.768], [6.642, 1.429, 3.664], [4.624, 6.958, 7.589]], "Y": [[3.217, 0.835, 6.343], [3.029, 1.9, 9.878], [3.569, 5.744, 1.403], [9.282, 9.52, 5.823], [8.151, 9.021, 2.306], [9.005, 3.72, 2.425]]}}, "run_times": ["a learned potential's quench at 7 K/ps in LAMMPS, 4 melts to a run, 4 runs (402 atoms): 3,933 to 4,648 s each on 4 vCPUs (AMD EPYC).", "a learned potential's quench of 6 small cells in LAMMPS (83 atoms): 289 s on 4 vCPUs (AMD EPYC).", "r²SCAN relaxation, 6 runs (78 to 83 atoms): 50 to 80 s each on 16 vCPUs (AMD EPYC, Intel Xeon).", "r²SCAN single point, 6 runs (78 to 83 atoms): 6 to 13 s each on 16 vCPUs (AMD EPYC).", "HSE06 single point, 6 runs (78 to 83 atoms): 21 to 26 s each on 16 vCPUs (AMD EPYC)."]}